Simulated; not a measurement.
{"formula": "LaIr2GaGe", "space_group": "P4/nmm", "property": "plasma frequency and Fermi velocity", "method": {"name": "r²SCAN", "program": "The DFT code and BoltzTraP2 26.3.1", "known_error": "In our tests on 28 metals, its plasma frequencies missed the measured ones by 13% in the median and were mostly too high, most of all in the magnets Fe and FeSn, at 1.7 and 2.6 times the measured."}, "notes": ["BoltzTraP2 interpolated the bands from 126 irreducible k-points. The sums over the Fermi surface are at 300 K, without spin–orbit coupling. The plasma frequency is Drude's, unscreened. All electrons are taken to have one mean free path λ, which isn't calculated. Correlations that make electrons heavier are left out."], "values": {"plasma_frequency_eV": 3.96, "rms_fermi_velocity_1e5_m_per_s": 4.36, "resistivity_times_mean_free_path_1e-16_ohm_m2": 14.7, "lowest_plasma_frequency_eV": 3.15, "highest_plasma_frequency_eV": 4.31, "resistivity_times_mean_free_path_along_best_axis_1e-16_ohm_m2": 12.8, "resistivity_times_mean_free_path_along_worst_axis_1e-16_ohm_m2": 20.9}, "structure": {"origin_choice": 2, "cell": {"a": 4.222, "c": 10.515}, "sites": [["La", "2c", 0.25, 0.25, 0.2517], ["Ir", "2a", 0.75, 0.25, 0], ["Ir", "2c", 0.25, 0.25, 0.6363], ["Ga", "2b", 0.75, 0.25, 0.5], ["Ge", "2c", 0.25, 0.25, 0.8738]], "relaxed_in": "r²SCAN", "starting_structure": "a guess, made by putting other elements into another crystal's structure, and relaxing or resizing it with learned potentials"}, "ground_state": {"method": "r²SCAN", "program": "dft", "energy_above_hull_meV_per_atom": 0, "magnetic_order": "none"}, "notes_on_the_results": {"notes": ["The plasma frequency is 4.31 eV in the ab plane and 3.15 along c, with a root mean square of 3.96. On their own k-mesh, these sums have 0.59 states per eV and atom at the Fermi level.", "The resistivity times λ is 12.8 × 10⁻¹⁶ Ω m² in the ab plane and 20.9 along c, with a harmonic mean of 14.7."]}, "run_times": {"this_property": ["r²SCAN single point with band energies (10 atoms, 256 k-points, bands at 50 k-points): 20 s on 4 vCPUs (AMD EPYC).", "r²SCAN single point with band energies, 2 runs (10 atoms, 256 k-points): 9 s (bands at 126 k-points) and 14 s (bands at 320 k-points) on 16 vCPUs (AMD EPYC).", "BoltzTraP2, band interpolation and Boltzmann transport, 2 runs (10 atoms, 7 bands): 3 s (126 irreducible k-points) and 4 s (50 irreducible k-points) on 4 vCPUs (AMD EPYC).", "Together these used 7.9 vCPU-minutes."]}}